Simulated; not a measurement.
{"series": "LuSi (CrB type) with any excess held in solution", "what_changes": "the composition", "about": "These values are gathered from the members' own records, and the series may have further members that aren't given here. A pair of members is compared in the methods that have both. The methods disagree on it if two put it in opposite orders, each by more than any stated margin, and it's otherwise too close to tell if one is within that margin. Signs are counted likewise. A percentage is null where the mean size is within the margin. Agreement between methods doesn't show that they're right.", "quantities": [{"quantity": "the activation energy for carrying Lu through the bulk, in the direction where it's least, in eV", "methods_and_checks": ["Plane-wave DFT, on the structures of each member's meta-GGA, which began from a learned potential's search. PBEsol and RPBE are single points. An activation energy is the slope of the net transport's Arrhenius plot at 300 °C, with dilute defects in equilibrium, and includes their formation. In a compound a tracer's can be lower. This method missed its lab check. The main method differed from the measured values of 12 energies of vacancies' formation and migration by 12% on average; 5 elements' activation energies of self-diffusion by 3% on average; 5 elements' diffusion coefficients at high temperatures by a factor of 6.9 on average (all too low); 7 tracers' activation energies in compounds by 27% on average (5 too high); and 4 tracers' diffusion coefficients in compounds by a factor of 110 on average (all too low). Those are in Al, Co, Cu, Mo, MoSi2, Ni2Si, Ni3Al, NiAl, TiAl and W, and we found no firm value for Ru, Rh or Ir. Only the compounds' tracers were outside our limits. Compounds were taken as exactly stoichiometric, though a slight excess of one element can move their energies by more than these misses."], "members": [{"member": "0.2 at.% more Si", "note": "For the Si antisite with a vacancy: The potential's search left paths untried or unsettled that might be lower.", "r²SCAN": 2.13, "PBEsol": 2.46, "RPBE": 1.97}, {"member": "stoichiometric", "note": "For the Si vacancy: The potential's search left paths untried or unsettled that might be lower along a and along b.", "r²SCAN": 4.4, "PBEsol": 4.51, "RPBE": 3.95}, {"member": "0.2 at.% more Lu", "note": "For the Si vacancy: The potential's search left paths untried or unsettled that might be lower along a and along b.", "r²SCAN": 2.32, "PBEsol": 2.2, "RPBE": 2.03}], "agreement": {"margin": 0.05, "all methods": {"on_each_member's_sign": {"agree": 3, "disagree": 0}, "on_each_pair's_order": {"agree": 2, "disagree": 1}}, "PBEsol against r²SCAN": {"on_each_member's_sign": {"agree": 3, "disagree": 0}, "on_each_pair's_order": {"agree": 2, "disagree": 1}, "mean_difference": 0.107, "mean_absolute_difference_as_percent_of_the_mean_size": 6.3, "mean_absolute_difference_in_changes_between_members_as_percent_of_their_mean_size": 19.8}, "RPBE against r²SCAN": {"on_each_member's_sign": {"agree": 3, "disagree": 0}, "on_each_pair's_order": {"agree": 3, "disagree": 0}, "mean_difference": -0.3, "mean_absolute_difference_as_percent_of_the_mean_size": 10.2, "mean_absolute_difference_in_changes_between_members_as_percent_of_their_mean_size": 12.8}}}, {"quantity": "the activation energy for carrying Si through the bulk, in the direction where it's least, in eV", "methods_and_checks": ["Plane-wave DFT, on the structures of each member's meta-GGA, which began from a learned potential's search. PBEsol and RPBE are single points. An activation energy is the slope of the net transport's Arrhenius plot at 300 °C, with dilute defects in equilibrium, and includes their formation. In a compound a tracer's can be lower. This method missed its lab check. The main method differed from the measured values of 12 energies of vacancies' formation and migration by 12% on average; 5 elements' activation energies of self-diffusion by 3% on average; 5 elements' diffusion coefficients at high temperatures by a factor of 6.9 on average (all too low); 7 tracers' activation energies in compounds by 27% on average (5 too high); and 4 tracers' diffusion coefficients in compounds by a factor of 110 on average (all too low). Those are in Al, Co, Cu, Mo, MoSi2, Ni2Si, Ni3Al, NiAl, TiAl and W, and we found no firm value for Ru, Rh or Ir. Only the compounds' tracers were outside our limits. Compounds were taken as exactly stoichiometric, though a slight excess of one element can move their energies by more than these misses."], "members": [{"member": "0.2 at.% more Si", "note": "For the Si antisite with a vacancy: The potential's search left paths untried or unsettled that might be lower.", "r²SCAN": 2.13, "PBEsol": 2.46, "RPBE": 1.97}, {"member": "stoichiometric", "note": "For the Si vacancy: The potential's search left paths untried or unsettled that might be lower along a and along b.", "r²SCAN": 2.97, "PBEsol": 3.03, "RPBE": 2.62}, {"member": "0.2 at.% more Lu", "note": "For the Si vacancy: The potential's search left paths untried or unsettled that might be lower along a and along b.", "r²SCAN": 1.26, "PBEsol": 1.26, "RPBE": 1.01}], "agreement": {"margin": 0.05, "all methods": {"on_each_member's_sign": {"agree": 3, "disagree": 0}, "on_each_pair's_order": {"agree": 3, "disagree": 0}}, "PBEsol against r²SCAN": {"on_each_member's_sign": {"agree": 3, "disagree": 0}, "on_each_pair's_order": {"agree": 3, "disagree": 0}, "mean_difference": 0.13, "mean_absolute_difference_as_percent_of_the_mean_size": 6.1, "mean_absolute_difference_in_changes_between_members_as_percent_of_their_mean_size": 19.3}, "RPBE against r²SCAN": {"on_each_member's_sign": {"agree": 3, "disagree": 0}, "on_each_pair's_order": {"agree": 3, "disagree": 0}, "mean_difference": -0.253, "mean_absolute_difference_as_percent_of_the_mean_size": 11.9, "mean_absolute_difference_in_changes_between_members_as_percent_of_their_mean_size": 11.1}}}, {"quantity": "the activation energy for carrying whole formula units through the bulk, in the direction where it's least, in eV", "methods_and_checks": ["Plane-wave DFT, on the structures of each member's meta-GGA, which began from a learned potential's search. PBEsol and RPBE are single points. An activation energy is the slope of the net transport's Arrhenius plot at 300 °C, with dilute defects in equilibrium, and includes their formation. In a compound a tracer's can be lower. This method missed its lab check. The main method differed from the measured values of 12 energies of vacancies' formation and migration by 12% on average; 5 elements' activation energies of self-diffusion by 3% on average; 5 elements' diffusion coefficients at high temperatures by a factor of 6.9 on average (all too low); 7 tracers' activation energies in compounds by 27% on average (5 too high); and 4 tracers' diffusion coefficients in compounds by a factor of 110 on average (all too low). Those are in Al, Co, Cu, Mo, MoSi2, Ni2Si, Ni3Al, NiAl, TiAl and W, and we found no firm value for Ru, Rh or Ir. Only the compounds' tracers were outside our limits. Compounds were taken as exactly stoichiometric, though a slight excess of one element can move their energies by more than these misses."], "members": [{"member": "0.2 at.% more Si", "note": "For the Si antisite with a vacancy: The potential's search left paths untried or unsettled that might be lower.", "r²SCAN": 2.95, "PBEsol": 2.9, "RPBE": 2.72}, {"member": "stoichiometric", "note": "For the Si vacancy: The potential's search left paths untried or unsettled that might be lower along a and along b.", "r²SCAN": 4.4, "PBEsol": 4.51, "RPBE": 3.95}, {"member": "0.2 at.% more Lu", "note": "For the Si vacancy: The potential's search left paths untried or unsettled that might be lower along a and along b.", "r²SCAN": 2.32, "PBEsol": 2.2, "RPBE": 2.03}], "agreement": {"margin": 0.05, "all methods": {"on_each_member's_sign": {"agree": 3, "disagree": 0}, "on_each_pair's_order": {"agree": 3, "disagree": 0}}, "PBEsol against r²SCAN": {"on_each_member's_sign": {"agree": 3, "disagree": 0}, "on_each_pair's_order": {"agree": 3, "disagree": 0}, "mean_difference": -0.02, "mean_absolute_difference_as_percent_of_the_mean_size": 2.9, "mean_absolute_difference_in_changes_between_members_as_percent_of_their_mean_size": 11.1}, "RPBE against r²SCAN": {"on_each_member's_sign": {"agree": 3, "disagree": 0}, "on_each_pair's_order": {"agree": 3, "disagree": 0}, "mean_difference": -0.323, "mean_absolute_difference_as_percent_of_the_mean_size": 10.0, "mean_absolute_difference_in_changes_between_members_as_percent_of_their_mean_size": 10.6}}}]}